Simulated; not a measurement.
{"material": "I4/mmm Na₄OI₂(001) on P2₁3 FeSi(100)", "family": "junctions of semiconductors and insulators", "design": {"substrate": "FeSi", "film": "Na4OI2", "fit": 1}, "method": "One abrupt interface between two stoichiometric slabs in vacuum, at 0 K, with the film strained to the substrate. Indices are on the axes of each space group's standard setting. Each crystal was relaxed beforehand in r²SCAN+rVV10 in VASP. The learned potential PET-MAD ranked its faces and endings, and with D3 chose the arrangement, and but for magnetic metals and some other magnets set the film's thinning and inner displacements and each slab's far face, which DFT holds as they are. r²SCAN+rVV10 in our DFT code (PAW, 480 eV, dipole correction) relaxed up to 6 Å on each side of the interface, and the same atoms of each slab alone, for up to three pairs of endings. The values are those of the pair with the highest work of separation less the cost of its two cuts, which is the potential's less what the bare slabs gain in DFT. Band edges are those of the unstrained bulk crystals in HSE06, plus any spin–orbit shift from r²SCAN in VASP, lined up by the atoms' potentials in each slab's middle, and followed to the interface along any field there.", "check_against_measurements": {"summary": "The valence offsets were compared with published measurements on 103 pairs, whatever face was measured, and the conduction offsets on 40, many of them derived from measured gaps. They were 0.91 and 0.93 eV off (root mean square). Half of the valence offsets were within 0.38 eV, but 19 missed by over 1 eV, and the worst by 3.9 eV. Sorted afterwards, those with a face that is said to be made neutral by a partly filled plane, or with a warning of a field, did no better than predicting no change, and those with a gap of over 6 eV were about 1.2 eV off. The work and the dipole are unchecked. About a fifth of the library was added after this comparison: most of its magnets, ordered alloys and semimetals, every crystal of over 24 atoms, and those with Pr, Nd or a noble gas.", "properties": {"valence offset": {"bar": "missed, with a mean error in a change of 0.92 eV, against a bar of 0.35 and 1.76 for predicting no change", "least_change_taken_as_resolved": "0.95 eV"}, "conduction offset": {"bar": "missed, with a mean error in a change of 0.70 eV, against a bar of 0.35 and 1.42 for predicting no change", "least_change_taken_as_resolved": "0.95 eV"}}}, "known_limit": "Our DFT code often warns that a k-mesh, which is shifted off Γ, lacks the crystal's symmetry. For 107 bulk crystals with that warning, the HSE06 gaps were within 0.1 eV of VASP's. Its effect on the slabs is untested.", "warnings": ["FeSi is taken to have no magnetic order, and so has no spin here, whether or not r²SCAN would give it a moment.", "Nothing tests how far the two crystals would react in time, or whether this interface could be grown. Other faces, endings or oxygen contents can give very different values."], "caution": "Some of these results are doubtful; see the notes after them.", "substrate": {"formula": "FeSi", "space_group": "P2_13", "lattice_lengths_A": [4.399, 4.399, 4.399], "face": "(100)", "cells_in_the_ending": 1, "outer_planes_before_relaxing": "FeSi, FeSi at 0.9 Å, FeSi at 2.2 Å", "on_the_relaxed_bare_face": "each element's outermost atom lies at a depth of 0.0 Å for Si and 0.0 Å for Fe", "hse06_gap_eV": 1.46, "r2scan_rvv10_gap_without_spin_orbit_coupling_eV": 0.33, "spin_orbit_coupling_included": false, "bare_ionisation_energy_eV": 5.31, "bare_electron_affinity_eV": 3.86}, "film": {"formula": "Na4OI2", "space_group": "I4/mmm", "lattice_lengths_A": [4.601, 4.601, 15.753], "face": "(001)", "cells_in_the_ending": 1, "outer_planes_before_relaxing": "NaI, Na₂O at 2.4 Å", "on_the_relaxed_bare_face": "each element's outermost atom lies at a depth of 0.0 Å for I, 0.3 Å for Na and 2.6 Å for O", "note": "The lattice lengths are the unstrained crystal's, and the bare levels the strained film's.", "hse06_gap_eV": 3.72, "r2scan_rvv10_gap_without_spin_orbit_coupling_eV": 3.06, "spin_orbit_coupling_included": true, "bare_ionisation_energy_eV": 5.52, "bare_electron_affinity_eV": 1.8}, "fit": "1 cell of Na₄OI₂(001) on 1 of FeSi(100), with [100] along [010], in 19.3 Å² and 65 atoms; the film is strained by −4.4% and −4.4% in the plane and +3.1% along its normal", "values": {"valence_offset_eV": -1.3, "conduction_offset_eV": 0.97, "work_of_separation_J_per_m2": 0.8, "shortest_distance_across_A": 2.66, "interface_dipole_eV": -1.09, "alignment": "straddling (type I), with the lower conduction edge in FeSi and the higher valence edge in FeSi"}, "standard_errors": {}, "definitions": {"valence_offset_eV": "The film's valence edge less the substrate's.", "conduction_offset_eV": "The film's conduction edge less the substrate's.", "work_of_separation_J_per_m2": "The energy to part the interface into two relaxed slabs, with the film still strained.", "shortest_distance_across_A": "The shortest distance between an atom of the substrate and one of the film.", "interface_dipole_eV": "How far joining raises the film's levels against the substrate's, from where a common vacuum level puts them."}, "search": ["the learned potential PET-MAD, with D3's dispersion, relaxed 32 placings, and has a work of separation of 0.97 J/m² for this one", "FeSi ends, before relaxing and in one cell of its face, in FeSi, FeSi at 0.9 Å, FeSi at 2.2 Å", "Na₄OI₂ ends, before relaxing and in one cell of its face, in NaI, Na₂O at 2.4 Å"], "other_endings": [], "bonding": "shortest distance across 2.66 Å (I–Fe, the film's atom first); contacts within 1.17 times their covalent radii and 0.7 Å of both atoms' shortest: I–Fe 5.2 per nm² at 2.66 Å, Na–Si 5.2 per nm² at 3.10 Å", "structure": {"cell_A": [[4.399, 0.0, 0.0], [0.0, 4.399, 0.0], [0.0, 0.0, 60.48]], "symbols": "Fe Si Si Fe Fe Si Si Fe Fe Si Si Fe Fe Si Si Fe Fe Si Si Fe Fe Si Si Fe Fe Si Si Fe Fe Si Si Fe Fe Si Si Fe Fe Si Si Fe Fe Si Si Fe I Na Na Na O Na I I Na Na Na O Na I I Na Na Na O Na I", "substrate_atoms": 44, "positions_from_the_learned_potential_A": [[1.69, 2.61, 7.06], [3.88, 1.78, 7.02], [1.8, 0.4, 7.69], [3.94, 3.94, 7.9], [0.48, 1.69, 9.13], [2.6, 2.6, 9.17], [0.4, 3.99, 9.99], [2.69, 0.49, 10.08], [1.71, 2.69, 11.28], [3.99, 1.8, 11.38], [1.8, 0.4, 12.18], [3.9, 3.9, 12.27], [0.5, 1.7, 13.48], [2.6, 2.6, 13.57], [0.4, 4.0, 14.37], [2.7, 0.5, 14.47], [1.7, 2.7, 15.68], [4.0, 1.8, 15.77], [1.8, 0.4, 16.57], [3.9, 3.9, 16.67], [0.5, 1.7, 17.88], [2.6, 2.6, 17.97], [0.4, 4.0, 18.77], [2.7, 0.5, 18.87], [1.7, 2.7, 20.07], [4.0, 1.8, 20.17], [1.8, 0.4, 20.97], [3.9, 3.9, 21.07], [0.5, 1.7, 22.27], [2.6, 2.6, 22.37], [0.4, 4.0, 23.17], [2.7, 0.5, 23.27], [1.7, 2.7, 24.47], [4.0, 1.8, 24.57], [1.79, 0.4, 25.36], [3.91, 3.9, 25.46], [0.49, 1.7, 26.66], [2.6, 2.61, 26.76], [0.38, 3.98, 27.59], [2.69, 0.51, 27.6], [1.72, 2.65, 28.84], [3.98, 1.81, 29.09], [1.67, 0.43, 29.64], [3.84, 4.0, 29.8], [4.24, 3.84, 53.46], [2.04, 1.64, 53.19], [2.05, 3.85, 50.93], [4.24, 1.64, 50.93], [2.05, 1.65, 50.92], [2.04, 1.65, 48.64], [4.24, 3.84, 48.42], [2.04, 1.64, 45.34], [4.24, 3.84, 45.13], [4.24, 1.65, 42.82], [2.04, 3.84, 42.82], [4.24, 3.84, 42.82], [4.24, 3.84, 40.52], [2.04, 1.64, 40.3], [4.24, 3.84, 37.22], [2.04, 1.65, 37.01], [2.04, 3.84, 34.73], [4.24, 1.63, 34.73], [2.04, 1.65, 34.71], [2.07, 1.68, 32.35], [4.23, 3.82, 32.38]], "relaxed_positions_A": [[1.69, 2.61, 7.06], [3.88, 1.78, 7.02], [1.8, 0.4, 7.69], [3.94, 3.94, 7.9], [0.48, 1.69, 9.13], [2.6, 2.6, 9.17], [0.4, 3.99, 9.99], [2.69, 0.49, 10.08], [1.71, 2.69, 11.28], [3.99, 1.8, 11.38], [1.8, 0.4, 12.18], [3.9, 3.9, 12.27], [0.5, 1.7, 13.48], [2.6, 2.6, 13.57], [0.4, 4.0, 14.37], [2.7, 0.5, 14.47], [1.7, 2.7, 15.68], [4.0, 1.8, 15.77], [1.8, 0.4, 16.57], [3.9, 3.9, 16.67], [0.5, 1.7, 17.88], [2.6, 2.6, 17.97], [0.4, 4.0, 18.77], [2.7, 0.5, 18.87], [1.7, 2.7, 20.07], [4.0, 1.8, 20.17], [1.8, 0.4, 20.97], [3.9, 3.9, 21.07], [0.5, 1.7, 22.27], [2.6, 2.6, 22.37], [0.4, 4.0, 23.17], [2.7, 0.5, 23.27], [1.7, 2.7, 24.47], [4.0, 1.8, 24.57], [1.79, 0.4, 25.37], [3.91, 3.91, 25.46], [0.5, 1.71, 26.66], [2.6, 2.62, 26.76], [0.41, 4.0, 27.6], [2.7, 0.52, 27.61], [1.72, 2.65, 28.85], [3.98, 1.83, 29.04], [1.72, 0.4, 29.67], [3.9, 4.03, 29.81], [4.19, 3.81, 53.59], [2.0, 1.61, 53.32], [2.0, 3.81, 51.06], [4.2, 1.6, 51.06], [2.0, 1.61, 51.05], [2.0, 1.61, 48.77], [4.2, 3.81, 48.56], [2.0, 1.61, 45.47], [4.2, 3.81, 45.26], [4.19, 1.61, 42.96], [2.0, 3.8, 42.96], [4.2, 3.81, 42.96], [4.2, 3.81, 40.65], [2.0, 1.61, 40.44], [4.2, 3.81, 37.36], [2.0, 1.61, 37.14], [2.0, 3.8, 34.85], [4.19, 1.59, 34.86], [1.99, 1.6, 34.85], [2.0, 1.62, 32.51], [4.18, 3.77, 32.44]], "largest_force_eV_per_A": 0.043}, "notes_on_the_results": {"warnings": ["Alone, the slab of FeSi has states deep in its gap, as a face that isn't fully reconstructed does. Its bare levels, the dipole and the work may therefore be far from a real surface's, and so may the line-up where the crystals hardly bond.", "The joined cell has next to no gap in r²SCAN, so the offsets depend on how the states there are filled."]}, "run_times": ["structure search with the learned potential PET-MAD and D3 (65 atoms): 87 s on 16 vCPUs (AMD EPYC).", "r²SCAN+rVV10 potentials and edges of a bulk crystal in our DFT code, 2 runs (7 to 8 atoms): 6 s each on 16 vCPUs (AMD EPYC, Intel Xeon).", "HSE06 band edges of a bulk crystal in our DFT code, 2 runs (7 to 8 atoms): 10 s each on 16 vCPUs (AMD EPYC).", "r²SCAN+rVV10 relaxation of a slab in our DFT code, 3 runs (21 to 65 atoms): 46 to 217 s each on 16 vCPUs (Intel Xeon).", "r²SCAN+rVV10 single point of a slab in our DFT code, 3 runs (21 to 65 atoms): 22 to 127 s each on 16 vCPUs (Intel Xeon)."]}